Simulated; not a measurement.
{"material": "Fm-3m K₂SiF₆(111) on P6₃/mmc WSe₂(0001)", "family": "junctions of semiconductors and insulators", "design": {"substrate": "WSe2", "film": "K2SiF6", "fit": 1}, "method": "One abrupt interface between two stoichiometric slabs in vacuum, at 0 K, with the film strained to the substrate. Indices are on the axes of each space group's standard setting. Each crystal was relaxed beforehand in r²SCAN+rVV10 in VASP. The learned potential PET-MAD ranked its faces and endings, and with D3 chose the arrangement, and but for magnetic metals and some other magnets set the film's thinning and inner displacements and each slab's far face, which DFT holds as they are. r²SCAN+rVV10 in our DFT code (PAW, 480 eV, dipole correction) relaxed up to 6 Å on each side of the interface, and the same atoms of each slab alone, for up to three pairs of endings. The values are those of the pair with the highest work of separation less the cost of its two cuts, which is the potential's less what the bare slabs gain in DFT. Band edges are those of the unstrained bulk crystals in HSE06, plus any spin–orbit shift from r²SCAN in VASP, lined up by the atoms' potentials in each slab's middle, and followed to the interface along any field there.", "check_against_measurements": {"summary": "The valence offsets were compared with published measurements on 103 pairs, whatever face was measured, and the conduction offsets on 40, many of them derived from measured gaps. They were 0.91 and 0.93 eV off (root mean square). Half of the valence offsets were within 0.38 eV, but 19 missed by over 1 eV, and the worst by 3.9 eV. Sorted afterwards, those with a face that is said to be made neutral by a partly filled plane, or with a warning of a field, did no better than predicting no change, and those with a gap of over 6 eV were about 1.2 eV off. The work and the dipole are unchecked. About a fifth of the library was added after this comparison: most of its magnets, ordered alloys and semimetals, every crystal of over 24 atoms, and those with Pr, Nd or a noble gas.", "properties": {"valence offset": {"bar": "missed, with a mean error in a change of 0.92 eV, against a bar of 0.35 and 1.76 for predicting no change", "least_change_taken_as_resolved": "0.95 eV"}, "conduction offset": {"bar": "missed, with a mean error in a change of 0.70 eV, against a bar of 0.35 and 1.42 for predicting no change", "least_change_taken_as_resolved": "0.95 eV"}}}, "known_limit": "Our DFT code often warns that a k-mesh, which is shifted off Γ, lacks the crystal's symmetry. For 107 bulk crystals with that warning, the HSE06 gaps were within 0.1 eV of VASP's. Its effect on the slabs is untested.", "warnings": ["Nothing tests how far the two crystals would react in time, or whether this interface could be grown. Other faces, endings or oxygen contents can give very different values."], "substrate": {"formula": "WSe2", "space_group": "P6_3/mmc", "lattice_lengths_A": [3.299, 3.299, 13.083], "face": "(0001)", "cells_in_the_ending": 1, "outer_planes_before_relaxing": "Se, W at 1.7 Å", "on_the_relaxed_bare_face": "each element's outermost atom lies at a depth of 0.0 Å for Se and 1.7 Å for W", "hse06_gap_eV": 1.42, "r2scan_rvv10_gap_without_spin_orbit_coupling_eV": 1.12, "spin_orbit_coupling_included": true, "bare_ionisation_energy_eV": 5.12, "bare_electron_affinity_eV": 3.7}, "film": {"formula": "K2SiF6", "space_group": "Fm-3m", "lattice_lengths_A": [7.905, 7.905, 7.905], "face": "(111)", "cells_in_the_ending": 1, "outer_planes_before_relaxing": "KF₃, Si at 1.1 Å, KF₃ at 2.2 Å", "on_the_relaxed_bare_face": "each element's outermost atom lies at a depth of 0.0 Å for K, 0.0 Å for F and 1.0 Å for Si", "note": "The lattice lengths are the unstrained crystal's, and the bare levels the strained film's.", "hse06_gap_eV": 10.2, "r2scan_rvv10_gap_without_spin_orbit_coupling_eV": 8.76, "spin_orbit_coupling_included": false, "bare_ionisation_energy_eV": 9.65, "bare_electron_affinity_eV": -0.56}, "fit": "1 cell of K₂SiF₆(111) on 3 of WSe₂(0001), with [1-10] along [1-100], in 28.3 Å² and 72 atoms; the film is strained by +2.2% and +2.2% in the plane and −1.4% along its normal", "values": {"valence_offset_eV": -4.74, "conduction_offset_eV": 4.05, "work_of_separation_J_per_m2": 0.23, "shortest_distance_across_A": 3.3, "interface_dipole_eV": -0.21, "alignment": "straddling (type I), with the lower conduction edge in WSe₂ and the higher valence edge in WSe₂"}, "standard_errors": {}, "definitions": {"valence_offset_eV": "The film's valence edge less the substrate's.", "conduction_offset_eV": "The film's conduction edge less the substrate's.", "work_of_separation_J_per_m2": "The energy to part the interface into two relaxed slabs, with the film still strained.", "shortest_distance_across_A": "The shortest distance between an atom of the substrate and one of the film.", "interface_dipole_eV": "How far joining raises the film's levels against the substrate's, from where a common vacuum level puts them."}, "search": ["the learned potential PET-MAD, with D3's dispersion, relaxed 32 placings, and has a work of separation of 0.23 J/m² for this one", "WSe₂ ends, before relaxing and in one cell of its face, in Se, W at 1.7 Å", "K₂SiF₆ ends, before relaxing and in one cell of its face, in KF₃, Si at 1.1 Å, KF₃ at 2.2 Å"], "other_endings": [], "bonding": "shortest distance across 3.30 Å (F–Se, the film's atom first); contacts within 1.17 times their covalent radii and 0.7 Å of both atoms' shortest: K–Se 7.1 per nm² at 3.56–3.69 Å", "structure": {"cell_A": [[0.0, 5.715, 0.0], [-4.949, -2.857, 0.0], [0.0, 0.0, 56.0]], "symbols": "Se W Se Se W Se Se W Se Se W Se Se W Se Se W Se Se W Se Se W Se Se W Se Se W Se Se W Se Se W Se K F F F Si F F F K K F F F Si F F F K K F F F Si F F F K K F F F Si F F F K", "substrate_atoms": 36, "positions_from_the_learned_potential_A": [[-1.64, 0.95, 7.07], [-3.3, 1.9, 8.73], [-1.65, 0.95, 10.39], [-3.3, 1.9, 13.71], [-1.65, 0.95, 15.37], [-3.3, 1.9, 17.04], [-1.65, 0.95, 20.25], [-3.3, 1.9, 21.91], [-1.65, 0.95, 23.58], [-3.27, 1.84, 26.89], [-1.62, 0.89, 28.55], [-3.27, 1.84, 30.22], [-3.29, 3.8, 7.07], [-4.95, -0.96, 8.73], [-3.3, 3.8, 10.39], [-0.0, 1.9, 13.71], [-3.3, -1.9, 15.37], [-0.0, 1.9, 17.04], [-3.3, -1.9, 20.25], [-0.0, 1.9, 21.91], [-3.3, -1.9, 23.58], [-4.92, -1.02, 26.9], [-3.27, 3.74, 28.56], [-4.92, -1.02, 30.22], [-4.94, 0.95, 7.07], [-1.65, 4.76, 8.73], [-4.95, 0.95, 10.39], [-1.65, 4.76, 13.71], [-0.0, 3.81, 15.37], [-1.65, 4.76, 17.04], [-0.0, 3.81, 20.25], [-1.65, 4.76, 21.91], [-0.0, 3.81, 23.58], [-1.62, 4.7, 26.9], [-4.92, 0.89, 28.56], [-1.63, 4.7, 30.22], [-3.09, 3.46, 48.93], [-0.51, 4.65, 48.9], [-0.46, 2.24, 48.9], [-3.34, 0.63, 48.9], [-4.74, 0.6, 47.95], [-4.02, -0.58, 46.96], [-4.07, 1.82, 46.96], [-1.17, 3.43, 46.96], [-1.44, 0.6, 46.8], [-4.73, 0.61, 44.47], [-2.19, 1.77, 44.36], [-2.07, -0.63, 44.36], [-0.04, 0.67, 44.36], [-1.43, 0.6, 43.38], [-0.68, 5.15, 42.4], [-0.8, 1.84, 42.4], [-2.82, 0.54, 42.4], [-3.08, 3.46, 42.29], [-1.43, 0.61, 39.97], [-3.84, -1.09, 39.86], [-3.72, 2.22, 39.86], [-1.69, 3.53, 39.86], [-3.08, 3.46, 38.88], [-2.33, 2.29, 37.9], [-2.45, -1.02, 37.9], [-4.47, -2.32, 37.9], [-4.73, 0.61, 37.79], [-3.09, 3.47, 35.46], [-0.55, 4.64, 35.29], [-0.45, 2.25, 35.29], [-3.37, 0.68, 35.31], [-4.74, 0.62, 34.3], [-3.97, -0.55, 33.36], [-4.09, 1.87, 33.36], [-1.18, 3.41, 33.33], [-1.45, 0.63, 33.34]], "relaxed_positions_A": [[-1.64, 0.95, 7.07], [-3.3, 1.9, 8.73], [-1.65, 0.95, 10.39], [-3.3, 1.9, 13.71], [-1.65, 0.95, 15.37], [-3.3, 1.9, 17.04], [-1.65, 0.95, 20.25], [-3.3, 1.9, 21.91], [-1.65, 0.95, 23.58], [-3.29, 1.87, 26.84], [-1.64, 0.92, 28.5], [-3.28, 1.87, 30.17], [-3.29, 3.8, 7.07], [-4.95, -0.96, 8.73], [-3.3, 3.8, 10.39], [0.0, 1.9, 13.71], [-3.3, -1.9, 15.37], [0.0, 1.9, 17.04], [-3.3, -1.9, 20.25], [0.0, 1.9, 21.91], [-3.3, -1.9, 23.58], [-4.94, -0.98, 26.84], [-3.29, 3.78, 28.51], [-4.94, -0.98, 30.17], [-4.94, 0.95, 7.07], [-1.65, 4.76, 8.73], [-4.95, 0.95, 10.39], [-1.65, 4.76, 13.71], [0.0, 3.81, 15.37], [-1.65, 4.76, 17.04], [0.0, 3.81, 20.25], [-1.65, 4.76, 21.91], [0.0, 3.81, 23.58], [-1.64, 4.73, 26.84], [-4.93, 0.92, 28.51], [-1.64, 4.73, 30.17], [-3.1, 3.48, 48.91], [-0.52, 4.67, 48.88], [-0.47, 2.25, 48.88], [-3.35, 0.65, 48.87], [-4.75, 0.62, 47.92], [-4.03, -0.56, 46.93], [-4.08, 1.83, 46.93], [-1.18, 3.45, 46.93], [-1.45, 0.62, 46.77], [-4.74, 0.62, 44.44], [-2.2, 1.79, 44.33], [-2.08, -0.62, 44.33], [-0.05, 0.69, 44.33], [-1.44, 0.62, 43.35], [-0.69, 5.17, 42.37], [-0.81, 1.86, 42.37], [-2.83, 0.55, 42.37], [-3.09, 3.48, 42.26], [-1.44, 0.62, 39.94], [-3.85, -1.07, 39.83], [-3.73, 2.24, 39.83], [-1.7, 3.55, 39.83], [-3.09, 3.48, 38.85], [-2.34, 2.31, 37.87], [-2.46, -1.0, 37.87], [-4.48, -2.3, 37.87], [-4.74, 0.62, 37.76], [-3.1, 3.49, 35.44], [-0.56, 4.66, 35.29], [-0.45, 2.26, 35.28], [-3.38, 0.7, 35.31], [-4.75, 0.64, 34.3], [-3.98, -0.54, 33.36], [-4.1, 1.89, 33.37], [-1.19, 3.43, 33.33], [-1.46, 0.65, 33.32]], "largest_force_eV_per_A": 0.065}, "run_times": ["structure search with the learned potential PET-MAD and D3 (72 atoms): 142 s on 16 vCPUs (AMD EPYC).", "r²SCAN+rVV10 potentials and edges of a bulk crystal in our DFT code, 2 runs (6 to 9 atoms): 5 to 6 s each on 16 vCPUs (AMD EPYC).", "HSE06 band edges of a bulk crystal in our DFT code, 2 runs (6 to 9 atoms): 10 to 15 s each on 16 vCPUs (AMD EPYC).", "r²SCAN+rVV10 relaxation of a slab in our DFT code, 3 runs (36 to 72 atoms): 46 to 243 s each on 16 vCPUs (AMD EPYC).", "r²SCAN+rVV10 single point of a slab in our DFT code, 3 runs (36 to 72 atoms): 20 to 66 s each on 16 vCPUs (AMD EPYC)."]}